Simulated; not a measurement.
{"title": "Cl dissolved in Pd₂Si, between its sites and at its vacancies", "series": ["Cl in silicides, at vacancies", "Cl in silicides, between the sites", "Light impurities in Pd₂Si, at Pd vacancies", "Light impurities in Pd₂Si, at Si vacancies", "Light impurities in Pd₂Si, between the sites"], "method": "Plane-wave PAW DFT in VASP 6.6.1, in a neutral periodic cell of the ideal crystal, of fixed size, with no spin–orbit coupling. The supercells have no spin, though PBEsol tested the guest's main structures for a moment. The learned potentials PET-OMat-S 1.0 and PET-MAD-S 1.6 proposed structures and shaped the optimiser's steps, and give none of the values. r²SCAN relaxed them with quicker settings: a coarse 2×2×2 k-mesh, a smearing of 0.2 eV, a cutoff of 400 eV, and softer PAW datasets, some with fewer semicore shells. Those also gave the guest's force constants, by central differences with the host held still. Its final energies are single points at 500 eV, with the recommended or harder datasets, on a 5×5×4 mesh in the coarse mesh's density (Harris's energy), extrapolated from a smearing of 0.1 eV to none. For those each structure was given any symmetry that it had within 0.1 Å, and stretched to those datasets' lattice, which was relaxed at 800 eV. r²SCAN+rVV10, PBEsol and RPBE gave single points at those structures on the coarse mesh, stretched to each one's own lattice (for r²SCAN+rVV10 only to first order, by the pressure), and take r²SCAN's correction for the mesh and its force constants. Each relaxed its own gases and elements.", "search": "Each potential relaxed the guest from starts all over the crystal and within 2.8 Å of each vacancy, and shook the lowest forms. Forms with a neighbour of another element in the vacancy, and the guest at that neighbour's site, were also sought. r²SCAN screened the unlike low ones by single points, and relaxed the likeliest. A lower form can be missed, and the guest meets no other defect or guest. Twenty random cases were searched again, harder and from another seed but with the same potentials. They gave no lower interstitial, and one trap that was 0.04 eV lower. ", "definitions": "A solution energy is that of putting one guest atom in the crystal, in the lowest form found, and is positive where that costs energy. It's static unless it has the zero-point energies, of the guest and the gas alone. At a vacancy the guest may take the empty site or lie beside it, and the removed atom joins its own pure element (face-centred cubic Pd; diamond-cubic Si), so those energies are lower in a crystal that is poor in that element, and the sites are not for one equilibrium. A binding energy is that gained when an interstitial guest meets a vacancy that is already there. A solubility is the guests per host atom in equilibrium with 1 bar of each named gas, for an ideal gas and guests that don't meet. Above about −2 it only says how far the guest's activity must fall for the solution to be dilute, and any compound that the guest forms with the host would cap it. Values at a temperature count the guest's own harmonic vibrations and its equivalent places, but not the host's vibrations, expansion, melting or changes of phase, which can be worth a decade or two. A relaxation volume is the defect's swelling of the crystal at a fixed shape: the rise in the cell's pressure times its volume, over the bulk modulus for an even scaling of the perfect crystal. A free crystal's can differ much where the crystal is anisotropic or its atoms shift under pressure, and a small one even in sign. The strain energy is roughly what the even swelling would release, and hasn't been taken off.", "known_errors": "We found no sound measurement for this sort of guest and host, so these values are unchecked. In tests, a still finer mesh moved solution and binding energies by up to 0.07 eV (6%) in eight cases, harder datasets at 600 eV by up to 0.04 eV (1%) in six, and a self-consistent density moved five solution energies by up to 0.03 eV (1%). Seventeen metals' vacancies were within 3% of a second program's. The fine mesh's own correction can be 0.6 eV (20 to 60%), so the other methods, which borrow it, aren't wholly independent. The cell's size wasn't tested. Relaxation volumes come from the coarse mesh, and were up to 12% off for five interstitials, and probably about 20% for copper's vacancy, though one doubtful test gave 50%.", "host": {"name": "Pd₂Si", "structure": "Fe₂P type", "space_group": "P-62m (189)", "r²SCAN lattice constants, Å": [6.475, 6.475, 3.509], "r²SCAN bulk modulus, under a uniform stretch with no relaxation, GPa": 197, "supercell": "108 sites, about 11 Å or more from their images", "formation energy, eV per atom": {"r²SCAN": -0.69, "r²SCAN+rVV10": -0.7, "PBEsol": -0.76, "RPBE": -0.66}, "r²SCAN mean Bader charges, e": {"Pd": -0.39, "Si": 0.77}}, "forms": {"as an interstitial": {"solution energy, eV": {"from Cl₂ gas": {"static": {"r²SCAN": 2.14, "r²SCAN+rVV10": 2.09, "PBEsol": 2.52, "RPBE": 2.4}, "with zero-point energies": {"r²SCAN": 2.16, "r²SCAN+rVV10": 2.11, "PBEsol": 2.54, "RPBE": 2.42}}, "from HCl, leaving H₂": {"static": {"r²SCAN": 3.12, "r²SCAN+rVV10": 3.06, "PBEsol": 3.46, "RPBE": 3.31}, "with zero-point energies": {"r²SCAN": 3.1, "r²SCAN+rVV10": 3.04, "PBEsol": 3.44, "RPBE": 3.3}}}, "agreement": "r²SCAN, r²SCAN+rVV10, PBEsol and RPBE put the static solution energy from Cl₂ gas from 2.09 to 2.52 eV, a spread of 20% of r²SCAN's value.", "log₁₀ of the solubility in this form": {"under Cl₂": {"100 °C": {"r²SCAN": -34.1, "r²SCAN+rVV10": -33.4, "PBEsol": -39.2, "RPBE": -37.6}, "400 °C": {"r²SCAN": -21.0, "r²SCAN+rVV10": -20.6, "PBEsol": -23.8, "RPBE": -22.9}, "800 °C": {"r²SCAN": -14.9, "r²SCAN+rVV10": -14.6, "PBEsol": -16.7, "RPBE": -16.1}}, "under HCl and H₂": {"100 °C": {"r²SCAN": -47.4, "r²SCAN+rVV10": -46.6, "PBEsol": -52.0, "RPBE": -50.0}, "400 °C": {"r²SCAN": -28.6, "r²SCAN+rVV10": -28.1, "PBEsol": -31.1, "RPBE": -30.0}, "800 °C": {"r²SCAN": -19.8, "r²SCAN+rVV10": -19.5, "PBEsol": -21.4, "RPBE": -20.7}}}, "r²SCAN's lowest form": {"form": "The guest lies 1.75 Å from the nearest site, which is one of Si. Sites with no atom of their own within 0.7 Å: Si (1.8 Å from the guest), Si (1.8 Å from the guest). An atom of Si (3.0 Å from the guest) lies off the sites, or shares one. An atom of Si (3.0 Å from the guest) lies off the sites, or shares one.", "guest's nearest atoms' distances, Å": {"Pd": [2.47, 2.47, 2.47, 2.97, 2.97, 2.97, 2.97, 2.97, 2.97], "Si": [2.95, 2.95]}, "guest's Bader charge, e": -0.52, "guest's Bader volume, Å³": 16.2, "quanta of the guest's vibrations, meV": [15, 27, 27], "relaxation volume, Å³": 23.8, "strain energy of the fixed cell, eV": 0.23, "atoms around the guest (x y z from it, Å)": "Pd -0.64 -2.39 0.00; Pd -1.75 1.75 0.00; Pd 2.39 0.64 0.00; Si 0.00 0.00 2.95; Si 0.00 0.00 -2.95; Pd -2.28 -0.42 1.85; Pd 1.50 -1.77 1.85; Pd 0.78 2.19 1.85; Pd -2.28 -0.42 -1.85; Pd 1.50 -1.77 -1.85; Pd 0.78 2.19 -1.85"}}, "at the Pd vacancy": {"site": "Pd has 2 kinds of site, and its lowest vacancy found is on the Wyckoff site 3g with or without the guest.", "lone vacancy's formation energy, eV": {"r²SCAN": 1.56, "r²SCAN+rVV10": 1.7, "PBEsol": 1.72, "RPBE": 1.45}, "solution energy, with the making of the vacancy, eV": {"from Cl₂ gas": {"static": {"r²SCAN": 2.38, "r²SCAN+rVV10": 2.37, "PBEsol": 2.74, "RPBE": 2.61}, "with zero-point energies": {"r²SCAN": 2.39, "r²SCAN+rVV10": 2.38, "PBEsol": 2.75, "RPBE": 2.62}}, "from HCl, leaving H₂": {"static": {"r²SCAN": 3.35, "r²SCAN+rVV10": 3.33, "PBEsol": 3.67, "RPBE": 3.52}, "with zero-point energies": {"r²SCAN": 3.33, "r²SCAN+rVV10": 3.32, "PBEsol": 3.66, "RPBE": 3.5}}}, "binding energy, eV": {"static": {"r²SCAN": 1.32, "r²SCAN+rVV10": 1.42, "PBEsol": 1.5, "RPBE": 1.24}, "with zero-point energies": {"r²SCAN": 1.33, "r²SCAN+rVV10": 1.43, "PBEsol": 1.5, "RPBE": 1.24}}, "agreement": "r²SCAN, r²SCAN+rVV10, PBEsol and RPBE put the static binding energy from 1.24 to 1.50 eV, a spread of 20% of r²SCAN's value.", "log₁₀ of the vacancies per host atom that would trap half of the guests": {"100 °C": {"r²SCAN": -19.0, "r²SCAN+rVV10": -20.3, "PBEsol": -21.3, "RPBE": -17.8}, "400 °C": {"r²SCAN": -11.0, "r²SCAN+rVV10": -11.8, "PBEsol": -12.3, "RPBE": -10.4}, "800 °C": {"r²SCAN": -7.3, "r²SCAN+rVV10": -7.8, "PBEsol": -8.1, "RPBE": -6.9}}, "in r²SCAN": {"form": "The guest lies 1.01 Å from the nearest site, which is one of Pd. Sites with no atom of their own within 0.7 Å: Pd (1.0 Å from the guest), Si (2.0 Å from the guest), Si (2.0 Å from the guest). An atom of Si (2.9 Å from the guest) lies off the sites, or shares one. An atom of Si (2.9 Å from the guest) lies off the sites, or shares one.", "guest's nearest atoms' distances, Å": {"Pd": [2.58, 2.58, 2.89, 2.96, 2.96, 3.07], "Si": [2.87, 2.87, 3.22, 3.32, 3.32]}, "guest's Bader charge, e": -0.54, "guest's Bader volume, Å³": 18.4, "quanta of the guest's vibrations, meV": [16, 22, 23], "relaxation volume, Å³": 13.6, "strain energy of the fixed cell, eV": 0.07, "atoms around the guest (x y z from it, Å)": "Pd 1.65 -0.77 1.83; Pd 1.65 -0.77 -1.83; Si 0.09 1.06 2.66; Si 0.09 1.06 -2.66; Pd 2.41 1.60 0.00; Pd -2.23 0.66 1.84; Pd -2.23 0.66 -1.84; Pd -1.44 2.71 0.00; Si -3.12 -0.79 0.00; Si 0.18 -2.77 1.82; Si 0.18 -2.77 -1.82; Si 3.36 -0.78 0.00"}}, "at the Si vacancy": {"site": "Si has 2 kinds of site, and its lowest vacancy found is on the Wyckoff site 2c with or without the guest.", "lone vacancy's formation energy, eV": {"r²SCAN": 2.32, "r²SCAN+rVV10": 2.52, "PBEsol": 2.95, "RPBE": 2.1}, "solution energy, with the making of the vacancy, eV": {"from Cl₂ gas": {"static": {"r²SCAN": 2.08, "r²SCAN+rVV10": 2.06, "PBEsol": 2.68, "RPBE": 2.47}, "with zero-point energies": {"r²SCAN": 2.1, "r²SCAN+rVV10": 2.08, "PBEsol": 2.7, "RPBE": 2.49}}, "from HCl, leaving H₂": {"static": {"r²SCAN": 3.06, "r²SCAN+rVV10": 3.03, "PBEsol": 3.62, "RPBE": 3.38}, "with zero-point energies": {"r²SCAN": 3.04, "r²SCAN+rVV10": 3.01, "PBEsol": 3.6, "RPBE": 3.37}}}, "binding energy, eV": {"static": {"r²SCAN": 2.38, "r²SCAN+rVV10": 2.55, "PBEsol": 2.79, "RPBE": 2.03}, "with zero-point energies": {"r²SCAN": 2.37, "r²SCAN+rVV10": 2.54, "PBEsol": 2.79, "RPBE": 2.03}}, "agreement": "r²SCAN, r²SCAN+rVV10, PBEsol and RPBE put the static binding energy from 2.03 to 2.79 eV, a spread of 32% of r²SCAN's value.", "log₁₀ of the vacancies per host atom that would trap half of the guests": {"100 °C": {"r²SCAN": -32.7, "r²SCAN+rVV10": -35.0, "PBEsol": -38.3, "RPBE": -28.1}, "400 °C": {"r²SCAN": -18.4, "r²SCAN+rVV10": -19.6, "PBEsol": -21.5, "RPBE": -15.8}, "800 °C": {"r²SCAN": -11.7, "r²SCAN+rVV10": -12.5, "PBEsol": -13.7, "RPBE": -10.1}}, "in r²SCAN": {"form": "The guest is on a site of Si, 0.0 Å from its centre.", "guest's nearest atoms' distances, Å": {"Pd": [2.47, 2.47, 2.47, 2.9, 2.9, 2.9, 2.9, 2.9, 2.9]}, "guest's Bader charge, e": -0.48, "guest's Bader volume, Å³": 16.6, "quanta of the guest's vibrations, meV": [16, 28, 28], "relaxation volume, Å³": 9.5, "strain energy of the fixed cell, eV": 0.04, "atoms around the guest (x y z from it, Å)": "Pd -2.43 -0.44 0.00; Pd 1.59 -1.88 0.00; Pd 0.83 2.32 0.00; Pd -0.67 -2.15 -1.82; Pd -1.53 1.65 -1.82; Pd 2.20 0.49 -1.82; Pd -0.67 -2.15 1.82; Pd -1.53 1.65 1.82; Pd 2.20 0.49 1.82"}}}, "run_times": ["a perfect crystal, relaxed in r²SCAN in VASP, 4 runs (1 to 9 atoms): 72 to 520 s each on 32 vCPUs (AMD EPYC, Intel Xeon).", "a perfect crystal, relaxed in PBEsol in VASP, 3 runs (1 to 9 atoms): 35 to 534 s each on 32 vCPUs (AMD EPYC, Intel Xeon).", "a perfect crystal, relaxed in RPBE in VASP, 3 runs (1 to 9 atoms): 33 to 388 s each on 32 vCPUs (AMD EPYC, Intel Xeon).", "a perfect crystal, relaxed in r²SCAN+rVV10 in VASP, 3 runs (1 to 9 atoms): 38 to 1,070 s each on 32 vCPUs (AMD EPYC, Intel Xeon).", "a reference gas, relaxed in r²SCAN in VASP, with its vibrations, 3 runs (2 atoms): 197 to 272 s each on 16 vCPUs (AMD EPYC).", "a reference gas, relaxed in PBEsol in VASP, with its vibrations, 3 runs (2 atoms): 118 to 195 s each on 16 vCPUs (AMD EPYC).", "a reference gas, relaxed in RPBE in VASP, with its vibrations, 3 runs (2 atoms): 90 to 118 s each on 16 vCPUs (AMD EPYC).", "a reference gas, relaxed in r²SCAN+rVV10 in VASP, with its vibrations, 3 runs (2 atoms): 550 to 918 s each on 16 vCPUs (AMD EPYC).", "single points in r²SCAN and r²SCAN+rVV10 in VASP, with Bader charges by critic2, and r²SCAN's levels on the fine mesh, 10 runs (107 to 109 atoms): 1,586 to 5,351 s each on 32 vCPUs (AMD EPYC, Intel Xeon).", "a PBEsol single point in VASP, on the coarse mesh, 10 runs (107 to 109 atoms): 344 to 723 s each on 16 vCPUs (AMD EPYC, Intel Xeon).", "a RPBE single point in VASP, on the coarse mesh, 10 runs (107 to 109 atoms): 459 to 992 s each on 16 vCPUs (AMD EPYC, Intel Xeon).", "a search for forms and paths with the learned potential PET-OMat-S 1.0, which only proposes structures (109 atoms): 1,461 s on 8 vCPUs (AMD EPYC).", "a search for forms and paths with the learned potential PET-MAD-S 1.6, which only proposes structures (109 atoms): 1,976 s on 8 vCPUs (AMD EPYC).", "the choice of the next runs, with any further paths from the learned potential PET-OMat-S 1.0, 14 runs: 2 to 518 s each on 4 vCPUs (AMD EPYC, Intel Xeon).", "a r²SCAN single point in VASP, to screen a proposed structure, 79 runs (107 to 109 atoms): 376 to 2,136 s each on 16 vCPUs (AMD EPYC, Intel Xeon).", "a r²SCAN relaxation in VASP, with the guest's force constants, 8 runs (108 to 109 atoms): 1,464 to 7,861 s each on 32 vCPUs (AMD EPYC, Intel Xeon).", "a r²SCAN search for a saddle in VASP, with the guest's force constants and a descent to its ends, 11 runs (109 atoms): 1,369 to 9,320 s each on 32 vCPUs (AMD EPYC, Intel Xeon).", "a r²SCAN search for a saddle in VASP, from an elastic band, with the guest's force constants and a descent to its ends, 3 runs (109 atoms): 10,473 to 19,144 s each on 32 vCPUs (AMD EPYC, Intel Xeon).", "PBEsol single points in VASP, with and without spin, 4 runs (108 to 109 atoms): 1,143 to 1,979 s each on 16 vCPUs (AMD EPYC, Intel Xeon).", "a search for single sites' forms with the learned potential PET-MAD-S 1.6, which only proposes structures, 2 runs (107 atoms): 1,439 to 1,622 s each on 4 vCPUs (AMD EPYC).", "a search for single sites' forms with the learned potential PET-OMat-S 1.0, which only proposes structures, 2 runs (107 atoms): 1,088 to 1,209 s each on 4 vCPUs (AMD EPYC).", "a r²SCAN relaxation in VASP, 4 runs (107 atoms): 832 to 959 s each on 32 vCPUs (AMD EPYC, Intel Xeon).", "a search for the guest's forms at a vacancy with the learned potential PET-OMat-S 1.0, which only proposes structures, 4 runs (108 atoms): 260 to 535 s each on 8 vCPUs (AMD EPYC, Intel Xeon).", "a search for the guest's forms at a vacancy with the learned potential PET-MAD-S 1.6, which only proposes structures, 2 runs (108 atoms): 391 to 501 s each on 8 vCPUs (AMD EPYC)."]}